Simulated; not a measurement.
{"material": "C2/m NbAs₂(10-1) on Pbcn CaB₂O₄(101)", "family": "metals on semiconductors and insulators", "design": {"substrate": "CaB2O4", "film": "NbAs2", "fit": 1}, "method": "One abrupt interface between two stoichiometric slabs in vacuum, at 0 K, with the film strained to the substrate. Indices are on the axes of each space group's standard setting. Each crystal was relaxed beforehand in r²SCAN+rVV10 in VASP. The learned potential PET-MAD ranked its faces and endings, and with D3 chose the arrangement, and but for magnetic metals and some other magnets set the film's thinning and inner displacements and each slab's far face, which DFT holds as they are. r²SCAN+rVV10 in our DFT code (PAW, 480 eV, dipole correction) relaxed up to 6 Å on each side of the interface, and the same atoms of each slab alone, for up to three pairs of endings. The values are those of the pair with the highest work of separation less the cost of its two cuts, which is the potential's less what the bare slabs gain in DFT. Band edges are those of the unstrained bulk crystals in HSE06, plus any spin–orbit shift from r²SCAN in VASP, lined up by the atoms' potentials in each slab's middle, and followed to the interface along any field there.", "check_against_measurements": {"summary": "The barriers were compared with published measurements on 249 pairs, whatever face was measured and with a pair's two barriers related by its measured gap, and were 0.45 eV off for electrons and 0.53 for holes (root mean square), with the largest misses on wide gaps. Their differences between two substrates under one metal beat predicting none, though for electrons only narrowly without the gaps of over 5 eV, but those between two metals on one substrate didn't: they were 0.44 eV off against 0.38, though 70% of those measured at 0.2 eV or more had the right sign. The works were compared with those of 62 pairs, mostly from liquid drops on ceramics or glass and then raised by 28% (the median by which the solid metals' calculated surface energies exceed their liquids' measured surface tensions), and were 0.76 J/m² too high on average, most of all on nitrides, SiC and diamond, and their differences were worse than predicting none (1.04 against 0.54 J/m²). The dipole is unchecked. Where two metals' barriers were calculated to differ by 0.65 eV or more, the measured difference was typically a third of that, so a ranking of metals is the calculation's, and may not hold in real contacts. The 25 electron barriers that were calculated at 0.6 eV or less, with 1.5 eV or more for holes, were 0.5 eV too low on average. About a fifth of the library was added after this comparison: most of its magnets, ordered alloys and semimetals, every crystal of over 24 atoms, and those with Pr, Nd or a noble gas. Eleven electron barriers with those metals, seven of them Cr's, were then 0.77 eV off, or 0.43 without Cr on BN, which was 2.2 eV too low. Three more were stopped unfinished.", "properties": {"electron barrier": {"bar": "missed, with an error in a change of substrate of 0.63 eV, against a bar of 0.40 and 1.31 for predicting no change", "least_change_taken_as_resolved": "0.65 eV"}, "hole barrier": {"bar": "missed, with an error in a change of substrate of 0.80 eV, against a bar of 0.40 and 1.71 for predicting no change", "least_change_taken_as_resolved": "0.8 eV"}}, "failed": {"a barrier's change between two metals on one substrate": "an error of 0.44 eV, against a bar of 0.40 and 0.38 for predicting no change", "work of separation": "an error in a change of 1.04 J/m², against a bar of 0.45 and 0.54 for predicting no change"}}, "known_limit": "Against measurements of liquid metals on crystals with a gap, this method's works of separation did worse than predicting no change. They are those of ideal, clean faces, and can be many times the measured ones, above all on diamond, SiC and nitrides.", "warnings": ["Only those faces of CaB₂O₄ that have small cells were tried, so it may have one of lower energy.", "Nothing tests how far the two crystals would react in time, or whether this interface could be grown. Other faces, endings or oxygen contents can give very different values."], "caution": "Some of these results are doubtful; see the notes after them.", "substrate": {"formula": "CaB2O4", "space_group": "Pbcn", "lattice_lengths_A": [11.622, 4.276, 6.104], "face": "(101)", "cells_in_the_ending": 1, "outer_planes_before_relaxing": "O, BO at 0.4 Å, BO₂ at 0.9 Å, Ca₂ at 1.4 Å (the cut goes through a plane of BO₂, and leaves it partly filled, with BO)", "on_the_relaxed_bare_face": "each element's outermost atom lies at a depth of 0.0 Å for O, 0.3 Å for B and 1.5 Å for Ca", "hse06_gap_eV": 7.22, "r2scan_rvv10_gap_without_spin_orbit_coupling_eV": 5.96, "spin_orbit_coupling_included": false, "bare_ionisation_energy_eV": 8.23, "bare_electron_affinity_eV": 1.01}, "film": {"formula": "NbAs2", "space_group": "C2/m", "lattice_lengths_A": [9.362, 3.405, 7.82], "face": "(10-1)", "cells_in_the_ending": 1, "outer_planes_before_relaxing": "As, As at 0.6 Å, Nb at 1.2 Å, Nb at 1.7 Å", "on_the_relaxed_bare_face": "each element's outermost atom lies at a depth of 0.0 Å for As and 1.2 Å for Nb", "note": "The lattice lengths are the unstrained crystal's, and the bare levels the strained film's.", "bare_work_function_eV": 4.95}, "fit": "4 cells of NbAs₂(10-1) on 2 of CaB₂O₄(101), with [101] along [010], in 112.3 Å² and 292 atoms; the film is strained by −2.4% and −3.6% in the plane and +1.9% along its normal", "values": {"electron_barrier_eV": 3.11, "hole_barrier_eV": 4.11, "work_of_separation_J_per_m2": 0.28, "shortest_distance_across_A": 1.94, "interface_dipole_eV": 0.83}, "standard_errors": {}, "definitions": {"electron_barrier_eV": "The substrate's conduction edge less the Fermi level.", "hole_barrier_eV": "The Fermi level less the substrate's valence edge.", "work_of_separation_J_per_m2": "The energy to part the interface into two relaxed slabs, with the film still strained.", "shortest_distance_across_A": "The shortest distance between an atom of the substrate and one of the film.", "interface_dipole_eV": "How far joining raises the film's levels against the substrate's, from where a common vacuum level puts them."}, "search": ["the learned potential PET-MAD, with D3's dispersion, relaxed 32 placings, and has a work of separation of 0.62 J/m² for this one", "CaB₂O₄ ends, before relaxing and in one cell of its face, in O, BO at 0.4 Å, BO₂ at 0.9 Å, Ca₂ at 1.4 Å (the cut goes through a plane of BO₂, and leaves it partly filled, with BO)", "NbAs₂ ends, before relaxing and in one cell of its face, in As, As at 0.6 Å, Nb at 1.2 Å, Nb at 1.7 Å"], "other_endings": [], "bonding": "shortest distance across 1.94 Å (As–O, the film's atom first); contacts within 1.17 times their covalent radii and 0.7 Å of both atoms' shortest: As–O 1.8 per nm² at 1.94–1.98 Å, As–Ca 3.6 per nm² at 3.05–3.45 Å", "structure": {"cell_A": [[8.553, 0.0, 0.0], [0.0, 13.127, 0.0], [0.0, 0.0, 48.0]], "symbols": "O O B O O B Ca Ca B O O B O O O O B O O B Ca Ca B O O B O O O O B O O B Ca Ca B O O B O O O O B O O B Ca Ca B O O B O O O O B O O B Ca Ca B O O B O O O O B O O B Ca Ca B O O B O O O O B O O B Ca Ca B O O B O O O O B O O B Ca Ca B O O B O O O O B O O B Ca Ca B O O B O O O O B O O B Ca Ca B O O B O O O O B O O B Ca Ca B O O B O O O O B O O B Ca Ca B O O B O O O O B O O B Ca Ca B O O B O O O O B O O B Ca Ca B O O B O O As As Nb Nb As As As As Nb Nb As As As As Nb Nb As As As As Nb Nb As As As As Nb Nb As As As As Nb Nb As As As As Nb Nb As As As As Nb Nb As As As As Nb Nb As As As As Nb Nb As As As As Nb Nb As As As As Nb Nb As As As As Nb Nb As As As As Nb Nb As As As As Nb Nb As As As As Nb Nb As As", "substrate_atoms": 196, "positions_from_the_learned_potential_A": [[1.17, 4.68, 7.2], [3.66, 6.22, 6.91], [0.72, 5.92, 7.12], [1.52, 7.07, 7.34], [3.32, 10.49, 7.97], [2.88, 7.03, 7.67], [0.98, 9.24, 8.29], [1.18, 2.99, 8.47], [2.9, 11.54, 8.62], [3.29, 7.84, 8.67], [1.51, 11.69, 8.83], [0.76, 12.79, 9.15], [3.65, 12.58, 9.21], [3.22, 3.16, 9.5], [1.2, 0.9, 9.43], [0.71, 4.46, 10.2], [3.61, 4.31, 10.08], [2.85, 5.35, 10.54], [0.98, 9.19, 10.57], [1.47, 5.5, 10.71], [3.3, 7.85, 10.92], [3.1, 1.23, 10.9], [1.42, 10.18, 11.33], [1.03, 6.56, 11.35], [2.8, 10.27, 11.55], [3.56, 11.36, 11.94], [0.66, 11.15, 11.99], [1.15, 1.69, 12.22], [3.12, 12.55, 12.31], [3.61, 3.09, 12.62], [0.72, 2.87, 12.65], [1.47, 3.96, 13.08], [3.29, 7.72, 13.26], [2.85, 4.06, 13.27], [0.98, 6.39, 13.64], [1.16, 12.95, 13.64], [2.85, 8.72, 14.02], [3.29, 5.05, 14.03], [1.47, 8.81, 14.21], [0.72, 9.9, 14.64], [3.61, 9.68, 14.67], [3.13, 0.26, 14.96], [1.15, 11.09, 15.03], [0.67, 1.67, 15.32], [3.56, 1.45, 15.35], [2.81, 2.54, 15.78], [0.99, 6.3, 15.97], [1.42, 2.64, 15.98], [3.3, 4.97, 16.35], [3.11, 11.53, 16.35], [1.42, 7.3, 16.72], [0.99, 3.64, 16.73], [2.81, 7.39, 16.92], [3.56, 8.48, 17.34], [0.67, 8.27, 17.37], [1.15, 11.97, 17.66], [3.13, 9.67, 17.74], [3.61, 0.25, 18.02], [0.72, 0.03, 18.05], [1.47, 1.12, 18.48], [3.29, 4.88, 18.67], [2.85, 1.22, 18.68], [0.98, 3.55, 19.05], [1.16, 10.11, 19.05], [2.85, 5.88, 19.42], [3.29, 2.22, 19.43], [1.47, 5.97, 19.62], [0.72, 7.06, 20.04], [3.61, 6.85, 20.08], [3.11, 10.5, 20.42], [1.14, 8.24, 20.49], [0.67, 11.92, 20.72], [3.56, 11.7, 20.76], [2.8, 12.8, 21.14], [0.98, 3.47, 21.39], [1.42, 12.89, 21.36], [3.32, 2.06, 21.7], [3.08, 8.68, 21.78], [1.42, 4.46, 22.12], [0.99, 0.75, 22.12], [2.8, 4.63, 22.26], [3.55, 5.66, 22.77], [0.67, 5.4, 22.85], [1.15, 8.97, 23.26], [3.15, 6.79, 23.38], [3.59, 10.41, 23.51], [0.69, 10.18, 23.58], [1.44, 11.29, 23.9], [3.25, 1.94, 23.98], [2.83, 11.44, 24.09], [1.0, 0.54, 24.44], [1.13, 7.1, 24.48], [2.81, 3.01, 24.58], [3.25, 12.52, 24.68], [1.42, 3.15, 24.74], [0.64, 4.01, 25.44], [3.58, 4.06, 25.06], [1.14, 5.17, 26.0], [5.44, 4.68, 7.2], [7.94, 6.22, 6.91], [5.0, 5.92, 7.12], [5.79, 7.07, 7.34], [7.59, 10.49, 7.97], [7.16, 7.03, 7.67], [5.26, 9.24, 8.29], [5.45, 2.99, 8.47], [7.18, 11.54, 8.62], [7.57, 7.84, 8.67], [5.79, 11.69, 8.83], [5.03, 12.79, 9.15], [7.93, 12.58, 9.21], [7.49, 3.16, 9.5], [5.47, 0.9, 9.43], [4.99, 4.46, 10.2], [7.88, 4.31, 10.08], [7.12, 5.35, 10.54], [5.26, 9.19, 10.57], [5.75, 5.5, 10.71], [7.58, 7.85, 10.92], [7.38, 1.23, 10.9], [5.7, 10.18, 11.33], [5.31, 6.56, 11.35], [7.08, 10.27, 11.55], [7.83, 11.36, 11.94], [4.94, 11.15, 11.99], [5.42, 1.69, 12.22], [7.4, 12.55, 12.31], [7.88, 3.09, 12.62], [4.99, 2.87, 12.65], [5.74, 3.96, 13.08], [7.57, 7.72, 13.26], [7.13, 4.06, 13.27], [5.25, 6.39, 13.64], [5.44, 12.95, 13.64], [7.13, 8.72, 14.02], [7.57, 5.05, 14.03], [5.74, 8.81, 14.21], [4.99, 9.9, 14.64], [7.88, 9.68, 14.67], [7.4, 0.26, 14.96], [5.43, 11.09, 15.03], [4.95, 1.67, 15.32], [7.84, 1.45, 15.35], [7.09, 2.54, 15.78], [5.26, 6.3, 15.97], [5.7, 2.64, 15.98], [7.58, 4.97, 16.35], [7.39, 11.53, 16.35], [5.7, 7.3, 16.72], [5.26, 3.64, 16.73], [7.09, 7.39, 16.92], [7.84, 8.48, 17.34], [4.95, 8.27, 17.37], [5.43, 11.97, 17.66], [7.4, 9.67, 17.74], [7.88, 0.25, 18.02], [4.99, 0.03, 18.05], [5.74, 1.12, 18.48], [7.57, 4.88, 18.67], [7.13, 1.22, 18.68], [5.25, 3.55, 19.05], [5.44, 10.11, 19.05], [7.13, 5.88, 19.42], [7.57, 2.22, 19.43], [5.74, 5.97, 19.62], [4.99, 7.06, 20.04], [7.88, 6.85, 20.08], [7.4, 10.5, 20.41], [5.43, 8.24, 20.46], [4.94, 11.92, 20.71], [7.84, 11.7, 20.75], [7.08, 12.8, 21.13], [5.27, 3.48, 21.36], [5.7, 12.89, 21.34], [7.58, 2.06, 21.72], [7.39, 8.67, 21.75], [5.7, 4.5, 22.06], [5.27, 0.77, 22.09], [7.08, 4.64, 22.28], [7.84, 5.64, 22.84], [4.94, 5.51, 22.67], [5.42, 9.06, 23.07], [7.46, 6.79, 23.41], [7.86, 10.37, 23.54], [4.97, 10.26, 23.46], [5.74, 11.36, 23.76], [7.63, 1.95, 23.99], [7.12, 11.46, 24.03], [5.22, 0.54, 24.39], [5.38, 7.24, 24.31], [7.12, 2.94, 24.66], [7.54, 12.53, 24.63], [5.74, 3.19, 24.5], [4.94, 4.16, 25.02], [7.83, 3.78, 25.54], [5.47, 5.33, 25.52], [6.16, 3.49, 41.09], [2.46, 0.21, 40.66], [4.39, 1.85, 39.91], [7.3, 1.85, 39.33], [0.79, 3.49, 38.93], [5.58, 0.21, 38.14], [3.27, 1.85, 37.47], [8.14, 1.85, 36.82], [1.56, 0.21, 36.28], [4.49, 3.49, 35.69], [6.46, 1.84, 35.13], [2.77, 1.85, 34.48], [0.42, 3.49, 33.78], [5.28, 0.23, 33.13], [7.25, 1.85, 32.57], [1.61, 1.85, 31.97], [3.59, 3.47, 31.46], [8.46, 0.2, 30.79], [6.17, 1.84, 30.11], [2.39, 1.84, 29.33], [4.42, 0.18, 28.98], [7.36, 3.41, 28.27], [0.7, 1.69, 27.61], [5.49, 1.78, 27.19], [6.16, 0.21, 41.09], [2.46, 10.05, 40.66], [4.39, 11.69, 39.91], [7.3, 11.69, 39.33], [0.79, 0.21, 38.93], [5.58, 10.05, 38.14], [3.27, 11.69, 37.47], [8.14, 11.69, 36.82], [1.56, 10.05, 36.28], [4.49, 0.21, 35.69], [6.46, 11.68, 35.13], [2.77, 11.69, 34.48], [0.42, 0.21, 33.78], [5.28, 10.07, 33.13], [7.25, 11.7, 32.57], [1.62, 11.7, 31.98], [3.58, 0.21, 31.47], [8.47, 10.06, 30.79], [6.13, 11.69, 30.15], [2.37, 11.69, 29.33], [4.41, 10.06, 28.96], [7.3, 0.14, 28.35], [0.72, 11.62, 27.56], [5.49, 11.66, 27.17], [6.16, 10.05, 41.09], [2.46, 6.77, 40.66], [4.39, 8.41, 39.91], [7.3, 8.41, 39.33], [0.79, 10.05, 38.93], [5.58, 6.77, 38.14], [3.27, 8.41, 37.47], [8.14, 8.41, 36.82], [1.56, 6.77, 36.28], [4.49, 10.05, 35.69], [6.46, 8.4, 35.13], [2.77, 8.41, 34.48], [0.42, 10.06, 33.78], [5.28, 6.79, 33.13], [7.25, 8.42, 32.57], [1.62, 8.42, 31.97], [3.58, 10.06, 31.46], [8.48, 6.78, 30.79], [6.13, 8.46, 30.16], [2.35, 8.43, 29.28], [4.43, 6.83, 28.97], [7.3, 10.09, 28.35], [0.71, 8.51, 27.47], [5.5, 8.45, 27.11], [6.16, 6.77, 41.09], [2.46, 3.49, 40.66], [4.39, 5.13, 39.91], [7.3, 5.13, 39.33], [0.79, 6.77, 38.93], [5.58, 3.49, 38.14], [3.27, 5.13, 37.47], [8.14, 5.13, 36.82], [1.56, 3.49, 36.28], [4.49, 6.77, 35.69], [6.46, 5.12, 35.13], [2.77, 5.13, 34.48], [0.42, 6.78, 33.78], [5.28, 3.51, 33.13], [7.25, 5.14, 32.57], [1.62, 5.13, 31.97], [3.58, 6.78, 31.47], [8.47, 3.49, 30.76], [6.14, 5.13, 30.12], [2.47, 5.13, 29.37], [4.45, 3.46, 28.96], [7.34, 6.94, 28.37], [0.62, 5.22, 27.85], [5.67, 5.21, 27.39]], "relaxed_positions_A": [[1.17, 4.68, 7.2], [3.66, 6.22, 6.91], [0.72, 5.92, 7.12], [1.52, 7.07, 7.34], [3.32, 10.49, 7.97], [2.88, 7.03, 7.67], [0.98, 9.24, 8.29], [1.18, 2.99, 8.47], [2.9, 11.54, 8.62], [3.29, 7.84, 8.67], [1.51, 11.69, 8.83], [0.76, 12.79, 9.15], [3.65, 12.58, 9.21], [3.22, 3.16, 9.5], [1.2, 0.9, 9.43], [0.71, 4.46, 10.2], [3.61, 4.31, 10.08], [2.85, 5.35, 10.54], [0.98, 9.19, 10.57], [1.47, 5.5, 10.71], [3.3, 7.85, 10.92], [3.1, 1.23, 10.9], [1.42, 10.18, 11.33], [1.03, 6.56, 11.35], [2.8, 10.27, 11.55], [3.56, 11.36, 11.94], [0.66, 11.15, 11.99], [1.15, 1.69, 12.22], [3.12, 12.55, 12.31], [3.61, 3.09, 12.62], [0.72, 2.87, 12.65], [1.47, 3.96, 13.08], [3.29, 7.72, 13.26], [2.85, 4.06, 13.27], [0.98, 6.39, 13.64], [1.16, 12.95, 13.64], [2.85, 8.72, 14.02], [3.29, 5.05, 14.03], [1.47, 8.81, 14.21], [0.72, 9.9, 14.64], [3.61, 9.68, 14.67], [3.13, 0.26, 14.96], [1.15, 11.09, 15.03], [0.67, 1.67, 15.32], [3.56, 1.45, 15.35], [2.81, 2.54, 15.78], [0.99, 6.3, 15.97], [1.42, 2.64, 15.98], [3.3, 4.97, 16.35], [3.11, 11.53, 16.35], [1.42, 7.3, 16.72], [0.99, 3.64, 16.73], [2.81, 7.39, 16.92], [3.56, 8.48, 17.34], [0.67, 8.27, 17.37], [1.15, 11.97, 17.66], [3.13, 9.67, 17.74], [3.61, 0.25, 18.02], [0.72, 0.03, 18.05], [1.47, 1.12, 18.48], [3.29, 4.88, 18.67], [2.85, 1.22, 18.68], [0.98, 3.55, 19.05], [1.16, 10.11, 19.05], [2.85, 5.88, 19.42], [3.29, 2.22, 19.43], [1.47, 5.97, 19.62], [0.72, 7.06, 20.04], [3.61, 6.85, 20.08], [3.11, 10.51, 20.39], [1.15, 8.24, 20.47], [0.67, 11.92, 20.7], [3.55, 11.71, 20.74], [2.8, 12.8, 21.12], [0.97, 3.47, 21.37], [1.42, 12.89, 21.35], [3.32, 2.07, 21.72], [3.07, 8.68, 21.8], [1.42, 4.46, 22.12], [0.99, 0.76, 22.11], [2.8, 4.62, 22.25], [3.55, 5.66, 22.77], [0.67, 5.41, 22.82], [1.15, 8.97, 23.24], [3.14, 6.79, 23.35], [3.58, 10.43, 23.44], [0.69, 10.19, 23.54], [1.44, 11.3, 23.84], [3.26, 1.94, 23.98], [2.83, 11.45, 24.03], [1.01, 0.56, 24.47], [1.13, 7.09, 24.51], [2.83, 3.03, 24.59], [3.24, 12.53, 24.64], [1.44, 3.16, 24.74], [0.67, 4.04, 25.45], [3.6, 4.07, 25.05], [1.18, 5.19, 26.0], [5.44, 4.68, 7.2], [7.94, 6.22, 6.91], [5.0, 5.92, 7.12], [5.79, 7.07, 7.34], [7.59, 10.49, 7.97], [7.16, 7.03, 7.67], [5.26, 9.24, 8.29], [5.45, 2.99, 8.47], [7.18, 11.54, 8.62], [7.57, 7.84, 8.67], [5.79, 11.69, 8.83], [5.03, 12.79, 9.15], [7.93, 12.58, 9.21], [7.49, 3.16, 9.5], [5.47, 0.9, 9.43], [4.99, 4.46, 10.2], [7.88, 4.31, 10.08], [7.12, 5.35, 10.54], [5.26, 9.19, 10.57], [5.75, 5.5, 10.71], [7.58, 7.85, 10.92], [7.38, 1.23, 10.9], [5.7, 10.18, 11.33], [5.31, 6.56, 11.35], [7.08, 10.27, 11.55], [7.83, 11.36, 11.94], [4.94, 11.15, 11.99], [5.42, 1.69, 12.22], [7.4, 12.55, 12.31], [7.88, 3.09, 12.62], [4.99, 2.87, 12.65], [5.74, 3.96, 13.08], [7.57, 7.72, 13.26], [7.13, 4.06, 13.27], [5.25, 6.39, 13.64], [5.44, 12.95, 13.64], [7.13, 8.72, 14.02], [7.57, 5.05, 14.03], [5.74, 8.81, 14.21], [4.99, 9.9, 14.64], [7.88, 9.68, 14.67], [7.4, 0.26, 14.96], [5.43, 11.09, 15.03], [4.95, 1.67, 15.32], [7.84, 1.45, 15.35], [7.09, 2.54, 15.78], [5.26, 6.3, 15.97], [5.7, 2.64, 15.98], [7.58, 4.97, 16.35], [7.39, 11.53, 16.35], [5.7, 7.3, 16.72], [5.26, 3.64, 16.73], [7.09, 7.39, 16.92], [7.84, 8.48, 17.34], [4.95, 8.27, 17.37], [5.43, 11.97, 17.66], [7.4, 9.67, 17.74], [7.88, 0.25, 18.02], [4.99, 0.03, 18.05], [5.74, 1.12, 18.48], [7.57, 4.88, 18.67], [7.13, 1.22, 18.68], [5.25, 3.55, 19.05], [5.44, 10.11, 19.05], [7.13, 5.88, 19.42], [7.57, 2.22, 19.43], [5.74, 5.97, 19.62], [4.99, 7.06, 20.04], [7.88, 6.85, 20.08], [7.4, 10.51, 20.38], [5.44, 8.24, 20.44], [4.94, 11.92, 20.68], [7.83, 11.71, 20.73], [7.08, 12.81, 21.1], [5.26, 3.48, 21.35], [5.7, 12.9, 21.33], [7.59, 2.06, 21.74], [7.39, 8.67, 21.76], [5.7, 4.5, 22.05], [5.27, 0.78, 22.07], [7.08, 4.64, 22.24], [7.84, 5.65, 22.8], [4.94, 5.51, 22.65], [5.4, 9.06, 23.03], [7.45, 6.81, 23.34], [7.86, 10.38, 23.46], [4.97, 10.27, 23.41], [5.73, 11.37, 23.69], [7.65, 1.97, 23.99], [7.12, 11.47, 23.96], [5.23, 0.55, 24.4], [5.4, 7.25, 24.31], [7.14, 2.97, 24.65], [7.54, 12.54, 24.56], [5.76, 3.2, 24.48], [4.96, 4.18, 25.01], [7.85, 3.84, 25.5], [5.5, 5.34, 25.49], [6.19, 3.51, 41.13], [2.49, 0.23, 40.69], [4.42, 1.87, 39.95], [7.33, 1.87, 39.37], [0.82, 3.51, 38.96], [5.61, 0.23, 38.17], [3.29, 1.87, 37.51], [8.17, 1.88, 36.85], [1.59, 0.23, 36.32], [4.52, 3.51, 35.73], [6.49, 1.86, 35.17], [2.8, 1.87, 34.52], [0.45, 3.52, 33.81], [5.31, 0.25, 33.17], [7.28, 1.88, 32.6], [1.64, 1.88, 32.02], [3.59, 3.5, 31.5], [8.46, 0.23, 30.84], [6.14, 1.89, 30.14], [2.38, 1.9, 29.39], [4.37, 0.23, 28.97], [7.35, 3.51, 28.31], [0.69, 1.8, 27.68], [5.51, 1.83, 27.23], [6.19, 0.23, 41.13], [2.49, 10.08, 40.69], [4.42, 11.72, 39.95], [7.33, 11.72, 39.37], [0.82, 0.23, 38.96], [5.61, 10.08, 38.17], [3.29, 11.72, 37.51], [8.17, 11.72, 36.85], [1.59, 10.08, 36.32], [4.52, 0.23, 35.73], [6.49, 11.71, 35.17], [2.8, 11.72, 34.52], [0.45, 0.24, 33.81], [5.31, 10.1, 33.17], [7.28, 11.73, 32.6], [1.65, 11.72, 32.02], [3.6, 0.24, 31.5], [8.46, 10.08, 30.82], [6.1, 11.71, 30.15], [2.36, 11.72, 29.38], [4.38, 10.08, 28.95], [7.3, 0.21, 28.4], [0.65, 11.71, 27.65], [5.53, 11.71, 27.22], [6.19, 10.08, 41.13], [2.49, 6.8, 40.69], [4.42, 8.44, 39.95], [7.33, 8.44, 39.37], [0.82, 10.08, 38.96], [5.61, 6.8, 38.17], [3.29, 8.44, 37.51], [8.17, 8.44, 36.85], [1.59, 6.8, 36.32], [4.52, 10.08, 35.73], [6.49, 8.43, 35.17], [2.8, 8.44, 34.52], [0.45, 10.08, 33.81], [5.31, 6.82, 33.17], [7.28, 8.44, 32.6], [1.65, 8.45, 32.0], [3.59, 10.08, 31.48], [8.49, 6.8, 30.84], [6.07, 8.48, 30.18], [2.31, 8.47, 29.25], [4.38, 6.85, 28.98], [7.3, 10.08, 28.36], [0.6, 8.46, 27.4], [5.49, 8.47, 27.11], [6.19, 6.8, 41.13], [2.49, 3.52, 40.69], [4.42, 5.15, 39.95], [7.33, 5.16, 39.37], [0.82, 6.79, 38.96], [5.61, 3.51, 38.17], [3.29, 5.16, 37.51], [8.17, 5.16, 36.85], [1.59, 3.51, 36.32], [4.52, 6.8, 35.73], [6.49, 5.15, 35.17], [2.8, 5.15, 34.52], [0.45, 6.8, 33.81], [5.31, 3.54, 33.17], [7.28, 5.16, 32.6], [1.65, 5.16, 32.01], [3.59, 6.82, 31.5], [8.45, 3.52, 30.82], [6.09, 5.14, 30.18], [2.46, 5.16, 29.41], [4.43, 3.51, 29.01], [7.28, 6.87, 28.48], [0.59, 5.32, 27.89], [5.61, 5.24, 27.42]], "largest_force_eV_per_A": 0.064}, "notes_on_the_results": {"warnings": ["CaB₂O₄'s bare levels, and so the dipole, are those of its partly filled plane, and may be far from a real surface's. So may the line-up, where the crystals hardly bond.", "NbAs₂ has few states at its Fermi level, which its faces, strain or doping can therefore move, and it's calculated without spin–orbit coupling."]}, "run_times": ["structure search with the learned potential PET-MAD and D3 (292 atoms): 1,067 s on 16 vCPUs (AMD EPYC).", "r²SCAN+rVV10 potentials and edges of a bulk crystal in our DFT code (28 atoms): 9 s on 16 vCPUs (AMD EPYC).", "HSE06 band edges of a bulk crystal in our DFT code (28 atoms): 10 s on 60 vCPUs (AMD EPYC).", "r²SCAN+rVV10 relaxation of a slab in our DFT code, 3 runs (96 to 292 atoms): 211 to 2,521 s each on 16 vCPUs (AMD EPYC, Intel Xeon).", "r²SCAN+rVV10 single point of a slab in our DFT code (292 atoms): 918 s on 60 vCPUs (Intel Xeon).", "r²SCAN+rVV10 single point of a slab in our DFT code, 2 runs (96 to 196 atoms): 107 to 209 s each on 16 vCPUs (AMD EPYC)."]}